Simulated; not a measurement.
{"series": "On oxides, a metal atom takes 3 Cl and then 1 NH₃", "what_changes": "the surface", "about": "These values are gathered from the members' own records, and the series may have further members that aren't given here. A pair of members is compared in the methods that have both. The methods disagree on it if two put it in opposite orders, each by more than any stated margin, and it's otherwise too close to tell if one is within that margin. Signs are counted likewise. A percentage is null where the mean size is within the margin. Agreement between methods doesn't show that they're right.", "quantities": [{"quantity": "the energy to take up the last ligand, in eV", "methods_and_checks": ["A model of a step in thermal atomic layer etching. Materials and reagents are varied systematically, so this pair needn't be a known or workable etch. Each value is the energy of its equation's right side less the left, so a large positive one is a very unfavourable step. What isn't in square brackets is a gas. Each gas is the one written molecule, though some would condense or form dimers, as those of Al and Ga do strongly. Plane-wave PAW DFT, with no zero-point terms. Learned potentials proposed the structures, r²SCAN+rVV10 converged them, and any other method is a single point on those. RPBE has no dispersion term, so can put a state that dispersion binds, as it does a large adsorbed molecule, far too high. This sort of step hasn't been checked against measurements on surfaces. With two or more ligands on the atom, one search alone can miss a far lower form. "], "members": [{"member": "bare amorphous Al₂O₃", "note": "[Al with 3 Cl, 3 H] + NH₃ → [Al with 3 Cl and 1 NH₃, 3 H]. With 3 Cl, 1 proton lies under the surface, and no way there was calculated. So that state's energy isn't that of binding on top. With 3 Cl, 1 of the surface's own O has changed site. That state's energy includes this, on which the methods can differ much. With 3 Cl, the Al atom has moved 2.4 Å from its site. With 3 Cl and 1 NH₃, 1 proton lies under the surface, and no way there was calculated. So that state's energy isn't that of binding on top. With 3 Cl and 1 NH₃, 1 of the surface's own O has changed site. That state's energy includes this, on which the methods can differ much. With 3 Cl and 1 NH₃, the Al atom has moved 2.4 Å from its site, and is already partly removed. By a learned potential, the surface with 3 Cl on its Al atom and 3 H on its O atoms is metastable by about 0.7 eV. Its own record lists a doubt.", "r²SCAN+rVV10": -1.11, "HSE06-D3(BJ)": -1.05, "rev-vdW-DF2": -1.01, "ωB97M-V": -1.1}, {"member": "bare bixbyite In₂O₃(111)", "note": "[In with 3 Cl, 3 H] + NH₃ → [In with 3 Cl and 1 NH₃, 3 H]. With 3 Cl, 3 of the surface's own O have changed site. That state's energy includes this, on which the methods can differ much. With 3 Cl, a ligand is mainly bonded to a neighbouring In atom. With 3 Cl and 1 NH₃, 1 Cl lies under the surface, and no way there was calculated. So that state's energy isn't that of binding on top. With 3 Cl and 1 NH₃, 2 of the surface's own O have changed site. That state's energy includes this, on which the methods can differ much. By a learned potential, the surface with 3 Cl on its In atom and 3 H on its O atoms is metastable by about 1.0 eV.", "r²SCAN+rVV10": -0.98, "HSE06-D3(BJ)": -0.98, "ωB97M-V": -1.08}, {"member": "bare bixbyite Y₂O₃(111)", "note": "[Y with 3 Cl, 3 H] + NH₃ → [Y with 3 Cl and 1 NH₃, 3 H]. With 3 Cl, 3 of the surface's own O have changed site. That state's energy includes this, on which the methods can differ much. With 3 Cl and 1 NH₃, 1 Cl lies under the surface, and no way there was calculated. So that state's energy isn't that of binding on top. With 3 Cl and 1 NH₃, 2 of the surface's own O have changed site. That state's energy includes this, on which the methods can differ much. By a learned potential, the surface with 3 Cl and 1 NH₃ on its Y atom and 3 H on its O atoms is metastable by about 1.3 eV.", "r²SCAN+rVV10": -0.32, "HSE06-D3(BJ)": -0.27, "rev-vdW-DF2": -0.35, "RPBE": -0.25, "ωB97M-V": -0.45}, {"member": "bare hexagonal La₂O₃(0001)", "note": "[La with 3 Cl, 3 H] + NH₃ → [La with 3 Cl and 1 NH₃, 3 H]. With 3 Cl, 1 of the surface's own O has changed site. That state's energy includes this, on which the methods can differ much. By a learned potential, the surface with 3 Cl and 1 NH₃ on its La atom and 3 H on its O atoms is metastable by about 0.6 eV. Its own record lists a doubt.", "r²SCAN+rVV10": -0.57, "HSE06-D3(BJ)": -0.44, "RPBE": -0.2, "ωB97M-V": -0.47}, {"member": "bare α-Al₂O₃(0001)", "note": "[Al with 3 Cl, 3 H] + NH₃ → [Al with 3 Cl and 1 NH₃, 3 H]. With 3 Cl, the Al atom has moved 5.6 Å from its site. With 3 Cl and 1 NH₃, the Al atom has moved 4.6 Å from its site, and is already partly removed. In r²SCAN+rVV10 the last NH₃'s uptake costs energy. Only forms that hold it on this Al atom were counted, so that state may be a forced one, whose energy includes the cost of opening the site, or a lower form was missed. The bonds that tie the atom to the surface fall from 3 to 1. By a learned potential, the surface with 3 Cl and 1 NH₃ on its Al atom and 3 H on its O atoms is metastable by about 2.7 eV.", "r²SCAN+rVV10": 1.04, "HSE06-D3(BJ)": 1.02, "rev-vdW-DF2": 1.03, "RPBE": 1.35, "ωB97M-V": 1.09}, {"member": "bare β-Ga₂O₃(010)", "note": "[Ga with 3 Cl, 3 H] + NH₃ → [Ga with 3 Cl and 1 NH₃, 3 H]. With 3 Cl, 1 of the surface's own O has changed site. That state's energy includes this, on which the methods can differ much. With 3 Cl, the Ga atom has moved 3.7 Å from its site, and is already partly removed. With 3 Cl and 1 NH₃, 1 of the surface's own O has changed site. That state's energy includes this, on which the methods can differ much. With 3 Cl and 1 NH₃, the Ga atom has moved 2.5 Å from its site, and is already partly removed. By a learned potential, the surface with 3 Cl and 1 NH₃ on its Ga atom and 3 H on its O atoms is metastable by about 0.9 eV. The whole face can rebuild to a lower form.", "r²SCAN+rVV10": -0.81, "HSE06-D3(BJ)": -0.83, "rev-vdW-DF2": -0.83, "RPBE": -0.55, "ωB97M-V": -0.79}]}, {"quantity": "the energy for the atom to leave with its ligands, in eV", "methods_and_checks": ["A model of a step in thermal atomic layer etching. Materials and reagents are varied systematically, so this pair needn't be a known or workable etch. Each value is the energy of its equation's right side less the left, so a large positive one is a very unfavourable step. What isn't in square brackets is a gas. Each gas is the one written molecule, though some would condense or form dimers, as those of Al and Ga do strongly. Plane-wave PAW DFT, with no zero-point terms. Learned potentials proposed the structures, r²SCAN+rVV10 converged them, and any other method is a single point on those. RPBE has no dispersion term, so can put a state that dispersion binds, as it does a large adsorbed molecule, far too high. This sort of step hasn't been checked against measurements on surfaces. With two or more ligands on the atom, one search alone can miss a far lower form. "], "members": [{"member": "bare amorphous Al₂O₃", "note": "[Al with 3 Cl and 1 NH₃, 3 H] → [vacancy, 3 H] + AlCl₃(NH₃). With 3 Cl and 1 NH₃, 1 proton lies under the surface, and no way there was calculated. So that state's energy isn't that of binding on top. With 3 Cl and 1 NH₃, 1 of the surface's own O has changed site. That state's energy includes this, on which the methods can differ much. With 3 Cl and 1 NH₃, the Al atom has moved 2.4 Å from its site, and is already partly removed. Around the vacancy, 1 of the surface's own O has changed site. That state's energy includes this, on which the methods can differ much. By a learned potential, the surface with 3 Cl and 1 NH₃ on its Al atom and 3 H on its O atoms is metastable by about 0.3 eV. Its own record lists a doubt.", "r²SCAN+rVV10": 2.66, "HSE06-D3(BJ)": 2.72, "rev-vdW-DF2": 2.39, "ωB97M-V": 2.79}, {"member": "bare bixbyite In₂O₃(111)", "note": "[In with 3 Cl and 1 NH₃, 3 H] → [vacancy, 3 H] + InCl₃(NH₃). With 3 Cl and 1 NH₃, 1 Cl lies under the surface, and no way there was calculated. So that state's energy isn't that of binding on top. With 3 Cl and 1 NH₃, 2 of the surface's own O have changed site. That state's energy includes this, on which the methods can differ much. By a learned potential, the surface with 3 Cl and 1 NH₃ on its In atom and 3 H on its O atoms is metastable by about 0.5 eV.", "r²SCAN+rVV10": 3.57, "HSE06-D3(BJ)": 3.42, "rev-vdW-DF2": 2.81, "ωB97M-V": 3.71}, {"member": "bare bixbyite Y₂O₃(111)", "note": "[Y with 3 Cl and 1 NH₃, 3 H] → [vacancy, 3 H] + YCl₃(NH₃). With 3 Cl and 1 NH₃, 1 Cl lies under the surface, and no way there was calculated. So that state's energy isn't that of binding on top. With 3 Cl and 1 NH₃, 2 of the surface's own O have changed site. That state's energy includes this, on which the methods can differ much. By a learned potential, the surface with 3 Cl and 1 NH₃ on its Y atom and 3 H on its O atoms is metastable by about 1.3 eV.", "r²SCAN+rVV10": 6.62, "HSE06-D3(BJ)": 6.71, "rev-vdW-DF2": 5.96, "RPBE": 3.92, "ωB97M-V": 7.02}, {"member": "bare hexagonal La₂O₃(0001)", "note": "[La with 3 Cl and 1 NH₃, 3 H] → [vacancy, 3 H] + LaCl₃(NH₃). By a learned potential, the surface with 3 Cl and 1 NH₃ on its La atom and 3 H on its O atoms is metastable by about 0.6 eV. Its own record lists a doubt.", "r²SCAN+rVV10": 4.77, "HSE06-D3(BJ)": 5.13, "rev-vdW-DF2": 4.13, "RPBE": 1.78, "ωB97M-V": 4.84}, {"member": "bare α-Al₂O₃(0001)", "note": "[Al with 3 Cl and 1 NH₃, 3 H] → [vacancy, 3 H] + AlCl₃(NH₃). With 3 Cl and 1 NH₃, the Al atom has moved 4.6 Å from its site, and is already partly removed. In r²SCAN+rVV10 the last NH₃'s uptake costs energy. Only forms that hold it on this Al atom were counted, so that state may be a forced one, whose energy includes the cost of opening the site, or a lower form was missed. The bonds that tie the atom to the surface fall from 3 to 1. By a learned potential, the surface with 3 Cl and 1 NH₃ on its Al atom and 3 H on its O atoms is metastable by about 2.7 eV.", "r²SCAN+rVV10": 2.89, "HSE06-D3(BJ)": 3.12, "rev-vdW-DF2": 2.65, "RPBE": 1.39, "ωB97M-V": 2.86}, {"member": "bare β-Ga₂O₃(010)", "note": "[Ga with 3 Cl and 1 NH₃, 3 H] → [vacancy, 3 H] + GaCl₃(NH₃). With 3 Cl and 1 NH₃, 1 of the surface's own O has changed site. That state's energy includes this, on which the methods can differ much. With 3 Cl and 1 NH₃, the Ga atom has moved 2.5 Å from its site, and is already partly removed. Around the vacancy, 1 of the surface's own O has changed site. That state's energy includes this, on which the methods can differ much. By a learned potential, the surface with 3 Cl and 1 NH₃ on its Ga atom and 3 H on its O atoms is metastable by about 0.9 eV. The whole face can rebuild to a lower form.", "r²SCAN+rVV10": 3.16, "HSE06-D3(BJ)": 3.23, "rev-vdW-DF2": 2.7, "RPBE": 1.23, "ωB97M-V": 3.08}]}, {"quantity": "the energy of the whole removal from this site, in eV", "methods_and_checks": ["A model of a step in thermal atomic layer etching. Materials and reagents are varied systematically, so this pair needn't be a known or workable etch. Each value is the energy of its equation's right side less the left, so a large positive one is a very unfavourable step. What isn't in square brackets is a gas. Each gas is the one written molecule, though some would condense or form dimers, as those of Al and Ga do strongly. Plane-wave PAW DFT, with no zero-point terms. Learned potentials proposed the structures, r²SCAN+rVV10 converged them, and any other method is a single point on those. RPBE has no dispersion term, so can put a state that dispersion binds, as it does a large adsorbed molecule, far too high. This sort of step hasn't been checked against measurements on surfaces. With two or more ligands on the atom, one search alone can miss a far lower form. "], "members": [{"member": "bare amorphous Al₂O₃", "note": "[surface] + 3 HCl + NH₃ → [vacancy, 3 H] + AlCl₃(NH₃). Around the vacancy, 1 of the surface's own O has changed site. That state's energy includes this, on which the methods can differ much. Its own record lists a doubt.", "r²SCAN+rVV10": -3.83, "HSE06-D3(BJ)": -3.71, "rev-vdW-DF2": -3.47, "RPBE": -3.15, "ωB97M-V": -3.63}, {"member": "bare bixbyite In₂O₃(111)", "note": "[surface] + 3 HCl + NH₃ → [vacancy, 3 H] + InCl₃(NH₃).", "r²SCAN+rVV10": -2.66, "HSE06-D3(BJ)": -2.74, "rev-vdW-DF2": -2.46, "RPBE": -2.5, "ωB97M-V": -2.65}, {"member": "bare bixbyite Y₂O₃(111)", "note": "[surface] + 3 HCl + NH₃ → [vacancy, 3 H] + YCl₃(NH₃).", "r²SCAN+rVV10": -1.73, "HSE06-D3(BJ)": -1.69, "rev-vdW-DF2": -1.54, "RPBE": -1.91, "ωB97M-V": -1.59}, {"member": "bare hexagonal La₂O₃(0001)", "note": "[surface] + 3 HCl + NH₃ → [vacancy, 3 H] + LaCl₃(NH₃). Its own record lists a doubt.", "r²SCAN+rVV10": -2.28, "HSE06-D3(BJ)": -2.24, "rev-vdW-DF2": -2.06, "RPBE": -2.67, "ωB97M-V": -2.2}, {"member": "bare α-Al₂O₃(0001)", "note": "[surface] + 3 HCl + NH₃ → [vacancy, 3 H] + AlCl₃(NH₃).", "r²SCAN+rVV10": -3.11, "HSE06-D3(BJ)": -2.9, "rev-vdW-DF2": -2.78, "RPBE": -2.59, "ωB97M-V": -2.91}, {"member": "bare β-Ga₂O₃(010)", "note": "[surface] + 3 HCl + NH₃ → [vacancy, 3 H] + GaCl₃(NH₃). Around the vacancy, 1 of the surface's own O has changed site. That state's energy includes this, on which the methods can differ much. The whole face can rebuild to a lower form.", "r²SCAN+rVV10": -5.38, "HSE06-D3(BJ)": -5.39, "rev-vdW-DF2": -5.0, "RPBE": -4.98, "ωB97M-V": -5.29}], "agreement": {"margin": 0.03, "all methods but RPBE": {"on_each_member's_sign": {"agree": 6, "disagree": 0}, "on_each_pair's_order": {"agree": 15, "disagree": 0}}, "all methods": {"on_each_member's_sign": {"agree": 6, "disagree": 0}, "on_each_pair's_order": {"agree": 13, "disagree": 2}}, "HSE06-D3(BJ) against r²SCAN+rVV10": {"on_each_member's_sign": {"agree": 6, "disagree": 0}, "on_each_pair's_order": {"agree": 15, "disagree": 0}, "mean_difference": 0.0533, "mean_absolute_difference_as_percent_of_the_mean_size": 2.6, "mean_absolute_difference_in_changes_between_members_as_percent_of_their_mean_size": 7.9}, "rev-vdW-DF2 against r²SCAN+rVV10": {"on_each_member's_sign": {"agree": 6, "disagree": 0}, "on_each_pair's_order": {"agree": 15, "disagree": 0}, "mean_difference": 0.28, "mean_absolute_difference_as_percent_of_the_mean_size": 8.8, "mean_absolute_difference_in_changes_between_members_as_percent_of_their_mean_size": 6.6}, "ωB97M-V against r²SCAN+rVV10": {"on_each_member's_sign": {"agree": 6, "disagree": 0}, "on_each_pair's_order": {"agree": 15, "disagree": 0}, "mean_difference": 0.12, "mean_absolute_difference_as_percent_of_the_mean_size": 3.8, "mean_absolute_difference_in_changes_between_members_as_percent_of_their_mean_size": 5.8}, "RPBE against r²SCAN+rVV10": {"on_each_member's_sign": {"agree": 6, "disagree": 0}, "on_each_pair's_order": {"agree": 13, "disagree": 2}, "mean_difference": 0.198, "mean_absolute_difference_as_percent_of_the_mean_size": 12.3, "mean_absolute_difference_in_changes_between_members_as_percent_of_their_mean_size": 32.9}}}, {"quantity": "the energy of the whole removal from the bulk crystal, in eV", "methods_and_checks": ["A model of a step in thermal atomic layer etching. Materials and reagents are varied systematically, so this pair needn't be a known or workable etch. Each value is the energy of its equation's right side less the left, so a large positive one is a very unfavourable step. What isn't in square brackets is a gas. Each gas is the one written molecule, though some would condense or form dimers, as those of Al and Ga do strongly. Plane-wave PAW DFT, with no zero-point terms. Learned potentials proposed the structures, r²SCAN+rVV10 converged them, and any other method is a single point on those. RPBE has no dispersion term, so can put a state that dispersion binds, as it does a large adsorbed molecule, far too high. This sort of step hasn't been checked against measurements on surfaces. With two or more ligands on the atom, one search alone can miss a far lower form. "], "members": [{"member": "bare bixbyite In₂O₃(111)", "note": "[In's share of the crystal] + 3 HCl + NH₃ → InCl₃(NH₃) + 1.5 H₂O. It doesn't depend on the face.", "r²SCAN+rVV10": -1.42, "HSE06-D3(BJ)": -1.6, "rev-vdW-DF2": -1.54, "RPBE": -2.19, "ωB97M-V": -1.47}, {"member": "bare bixbyite Y₂O₃(111)", "note": "[Y's share of the crystal] + 3 HCl + NH₃ → YCl₃(NH₃) + 1.5 H₂O. It doesn't depend on the face.", "r²SCAN+rVV10": -0.32, "HSE06-D3(BJ)": -0.29, "rev-vdW-DF2": -0.29, "RPBE": -1.03, "ωB97M-V": -0.21}, {"member": "bare hexagonal La₂O₃(0001)", "note": "[La's share of the crystal] + 3 HCl + NH₃ → LaCl₃(NH₃) + 1.5 H₂O. It doesn't depend on the face. Its own record lists a doubt.", "r²SCAN+rVV10": -0.75, "HSE06-D3(BJ)": -0.66, "rev-vdW-DF2": -0.68, "RPBE": -1.57, "ωB97M-V": -0.63}, {"member": "bare α-Al₂O₃(0001)", "note": "[Al's share of the crystal] + 3 HCl + NH₃ → AlCl₃(NH₃) + 1.5 H₂O. It doesn't depend on the face.", "r²SCAN+rVV10": -0.18, "HSE06-D3(BJ)": -0.14, "rev-vdW-DF2": -0.21, "RPBE": -0.89, "ωB97M-V": -0.08}, {"member": "bare β-Ga₂O₃(010)", "note": "[Ga's share of the crystal] + 3 HCl + NH₃ → GaCl₃(NH₃) + 1.5 H₂O. It doesn't depend on the face.", "r²SCAN+rVV10": -1.4, "HSE06-D3(BJ)": -1.51, "rev-vdW-DF2": -1.47, "RPBE": -2.05, "ωB97M-V": -1.35}], "agreement": {"margin": 0.03, "all methods but RPBE": {"on_each_member's_sign": {"agree": 5, "disagree": 0}, "on_each_pair's_order": {"agree": 9, "disagree": 0, "too_close_to_tell": 1}}, "all methods": {"on_each_member's_sign": {"agree": 5, "disagree": 0}, "on_each_pair's_order": {"agree": 9, "disagree": 0, "too_close_to_tell": 1}}, "HSE06-D3(BJ) against r²SCAN+rVV10": {"on_each_member's_sign": {"agree": 5, "disagree": 0}, "on_each_pair's_order": {"agree": 9, "disagree": 0, "too_close_to_tell": 1}, "mean_difference": -0.026, "mean_absolute_difference_as_percent_of_the_mean_size": 11.1, "mean_absolute_difference_in_changes_between_members_as_percent_of_their_mean_size": 19.4}, "rev-vdW-DF2 against r²SCAN+rVV10": {"on_each_member's_sign": {"agree": 5, "disagree": 0}, "on_each_pair's_order": {"agree": 9, "disagree": 0, "too_close_to_tell": 1}, "mean_difference": -0.024, "mean_absolute_difference_as_percent_of_the_mean_size": 7.9, "mean_absolute_difference_in_changes_between_members_as_percent_of_their_mean_size": 13.5}, "ωB97M-V against r²SCAN+rVV10": {"on_each_member's_sign": {"agree": 5, "disagree": 0}, "on_each_pair's_order": {"agree": 9, "disagree": 0, "too_close_to_tell": 1}, "mean_difference": 0.066, "mean_absolute_difference_as_percent_of_the_mean_size": 10.6, "mean_absolute_difference_in_changes_between_members_as_percent_of_their_mean_size": 11.2}, "RPBE against r²SCAN+rVV10": {"on_each_member's_sign": {"agree": 5, "disagree": 0}, "on_each_pair's_order": {"agree": 9, "disagree": 0, "too_close_to_tell": 1}, "mean_difference": -0.732, "mean_absolute_difference_as_percent_of_the_mean_size": 89.9, "mean_absolute_difference_in_changes_between_members_as_percent_of_their_mean_size": 11.2}}}]}